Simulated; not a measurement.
{"formula": "Fr2Bi2O5", "space_group": "P1", "property": "effective masses", "method": {"name": "r²SCAN without spin–orbit coupling or phonons, as the bare bands' conductivity masses, averaged over each edge's carriers at 300 K", "program": "The DFT code and BoltzTraP2 26.3.1"}, "notes": ["A carrier's mass is the harmonic mean over directions.", "The distance to the next band is the least at one k-point, among the states within 0.1 eV of the edge.", "Spin–orbit coupling on its heavy atoms can change the masses markedly.", "Coordinates of k are in the reciprocal axes of the conventional cell.", "The remaining notes are on the crystal's structure and ground state.", "Nearly all the compounds of Fr from which the hull is built are copies of like elements' compounds, so a missing competing phase is likelier than usual.", "The gap in r²SCAN is typically 20 to 30% too narrow, by our tests."], "caution": "Some of these results are doubtful; see the notes after them.", "values": {"electron_mass_mₑ": 2.7, "electron_masses_by_direction_mₑ": {"at 12° from the normal to the bc plane": 1.5, "at 7° from c": 4.1, "at 21° from [11−1]": 5.7}, "electron_density_of_states_mass_mₑ": 3.6, "effective_density_of_conduction_states_at_300_K_per_cm3": 1.7e+20, "conduction_bottom_at": "Γ", "distance_to_the_next_conduction_band_eV": 1.4, "hole_mass_mₑ": 8.3, "hole_masses_by_direction_mₑ": {"at 4° from b": 3.8, "at 4° from the normal to the bc plane": 13, "at 10° from the normal to the ab plane": 48}, "hole_density_of_states_mass_mₑ": 14, "effective_density_of_valence_states_at_300_K_per_cm3": 1.3e+21, "valence_top_at": "near k = (0.36, 0.59, 0.48)", "distance_to_the_next_valence_band_eV": 0.46}, "structure": {"cell": {"a": 5.909, "b": 6.651, "c": 6.955, "alpha": 65.49, "beta": 69.51, "gamma": 62.05}, "sites": [["Fr", "1a", 0, 0, 0], ["Fr", "1a", 0.2302, 0.281, 0.2864], ["Bi", "1a", 0.42, 0.5265, 0.6177], ["Bi", "1a", 0.7677, 0.7611, 0.6956], ["O", "1a", 0.0557, 0.4827, 0.8569], ["O", "1a", 0.0972, 0.8522, 0.5037], ["O", "1a", 0.5041, 0.5719, 0.8647], ["O", "1a", 0.5524, 0.0525, 0.7907], ["O", "1a", 0.6929, 0.7449, 0.4373]], "relaxed_in": "r²SCAN", "starting_structure": "a guess, made by putting other elements into another crystal's structure, with its cell estimated from like compounds, by learned potentials and a fit to DFT's volumes"}, "ground_state": {"method": "r²SCAN", "program": "dft", "energy_above_hull_meV_per_atom": 5, "magnetic_order": "none"}, "notes_on_the_results": {"notes": ["HSE06 puts the valence top at zone-boundary point k = (0, 0.5, 0.5), so the holes' masses may differ from these.", "With spin–orbit coupling the conduction bottom is at a point near k = (0.08, 0.17, 0.06), so the electrons' masses may differ from these."], "on_the_method": {"known_error": "We have no test on bands as narrow as its holes', whose masses depend strongly on the functional, and whose real carriers often hop as small polarons, while in our tests the electrons' masses of 12 semiconductors were 8% off HSE06's."}}, "run_times": {"this_property": ["r²SCAN single point with band energies, 4 runs (9 atoms, 48 k-points): from 34 s (bands at 305 k-points) to 59 s (bands at 320 k-points) on 16 vCPUs (Intel Xeon), summing to 3.1 min.", "r²SCAN single point with band energies, 2 runs (9 atoms, 48 k-points): 32 s (bands at 2 k-points) and 69 s (bands at 84 k-points) on 4 vCPUs (Intel Xeon).", "BoltzTraP2, band interpolation and Boltzmann transport (9 atoms, 2 bands, 497 irreducible k-points): 8 s on 4 vCPUs (Intel Xeon).", "Together these used 57 vCPU-minutes."]}}